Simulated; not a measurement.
{"formula": "RaSrBr4", "space_group": "R-3m", "property": "Bader charges", "method": {"name": "r²SCAN+rVV10, with Bader's analysis of the density", "program": "our DFT code", "known_error": "In our tests on over 100 crystals, our DFT code's and VASP's mean charges of an element differed by 0.01 e in the median, and by about 0.3 e at most, in perchlorates, where our DFT code's match a calculation with all the electrons."}, "notes": ["A Bader charge is not an oxidation state: in a salt it's usually smaller, and in an alloy it also counts how the atoms share the space.", "Our own script averages the atoms' charges, and gives any maximum of the density on a bond between two like atoms of a non-metal or metalloid to those atoms.", "The values leave out spin–orbit coupling.", "The remaining notes are on the crystal's structure and ground state.", "Nearly all the compounds of Ra from which the hull is built are copies of like elements' compounds, so a missing competing phase is likelier than usual.", "The gap of a halide in r²SCAN+rVV10 is typically 25 to 35% too narrow, by our tests."], "structure": {"cell": {"a": 5.391, "c": 26.189}, "sites": [["Ra", "3a", 0, 0, 0], ["Sr", "3b", 0, 0, 0.5], ["Br", "6c", 0, 0, 0.1302], ["Br", "6c", 0, 0, 0.3802]], "relaxed_in": "r²SCAN+rVV10", "starting_structure": "a guess, made by putting other elements into another crystal's structure, with its cell estimated from like compounds, by learned potentials and a fit to DFT's volumes"}, "values": {"mean_charges_e": {"Ra": 1.61, "Sr": 1.63, "Br": -0.81}, "mean_basin_volumes_Å3": {"Ra": 31.1, "Sr": 20.2, "Br": 39.9}}, "ground_state": {"method": "r²SCAN+rVV10", "program": "our DFT code", "energy_above_hull_meV_per_atom": 36, "magnetic_order": "none"}, "notes_on_the_results": {"notes": ["The basins leave out 4% of the cell, where the density is under 0.001 electrons per bohr³."]}, "run_times": {"this_property": ["Our DFT code, r²SCAN+rVV10 single point with Bader charges (6 atoms, 196 k-points): 18 s on 4 vCPUs (Intel Xeon)."]}}